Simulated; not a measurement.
{"series": "Ordered monolayers: R = phenyl; R–PO(OH)₂ → RPO₃* + H₂", "what_changes": "the face", "about": "These values are gathered from the members' own records, and the series may have further members that aren't given here. A pair of members is compared in the methods that have both. The methods disagree on it if two put it in opposite orders, each by more than any stated margin, and it's otherwise too close to tell if one is within that margin. Signs are counted likewise. A percentage is null where the mean size is within the margin. Agreement between methods doesn't show that they're right.", "quantities": [{"quantity": "the energy of the equation, per molecule, in eV"}, {"quantity": "the change of work function, in eV", "members": [{"member": "bare Ag(111)", "note": "At 3.47 molecules per nm².", "rev-vdW-DF2": -0.03, "r²SCAN+rVV10": 0.13, "optB88-vdW": 0.02, "BEEF-vdW": 0.26}, {"member": "bare Al(111)", "note": "At 4.15 molecules per nm². This slab is thin: in single points with six more planes, three layers bound 0.05 to 0.14 eV (3 to 4%) more weakly, and their changes of work function were up to 0.1 eV (8%) more negative. The molecules have pulled 1 Al a cell out of the face, so they may go on to etch it.", "rev-vdW-DF2": -1.46, "r²SCAN+rVV10": -1.56, "optB88-vdW": -1.42, "BEEF-vdW": -1.37}, {"member": "bare Au(111)", "note": "At 4.58 molecules per nm².", "rev-vdW-DF2": -0.22, "r²SCAN+rVV10": 0.08, "optB88-vdW": -0.16, "BEEF-vdW": 0.08}, {"member": "bare Co(0001)", "note": "At 4.76 molecules per nm².", "rev-vdW-DF2": -1.94, "r²SCAN+rVV10": -1.99, "optB88-vdW": -1.83, "BEEF-vdW": -1.7}, {"member": "bare Cu(100)", "note": "At 3.94 molecules per nm².", "rev-vdW-DF2": -0.25, "r²SCAN+rVV10": -0.19, "optB88-vdW": -0.18, "BEEF-vdW": -0.01}, {"member": "bare Cu(111)", "note": "At 4.55 molecules per nm².", "rev-vdW-DF2": -1.28, "r²SCAN+rVV10": -1.31, "optB88-vdW": -1.21, "BEEF-vdW": -1.07}, {"member": "bare Ir(111)", "note": "At 4.49 molecules per nm². ", "rev-vdW-DF2": -2.03, "r²SCAN+rVV10": -1.92, "optB88-vdW": -1.96, "BEEF-vdW": -1.81}, {"member": "bare Mo(110)", "note": "At 4.77 molecules per nm².", "rev-vdW-DF2": -2.14, "r²SCAN+rVV10": -2.2, "optB88-vdW": -2.09, "BEEF-vdW": -1.96}, {"member": "bare Ni(111)", "note": "At 4.81 molecules per nm².", "rev-vdW-DF2": -1.37, "r²SCAN+rVV10": -1.11, "optB88-vdW": -1.3, "BEEF-vdW": -1.13}, {"member": "bare NiAl(110)", "note": "At 4.33 molecules per nm²."}, {"member": "bare Pt(111)", "note": "At 4.28 molecules per nm².", "rev-vdW-DF2": -1.81, "r²SCAN+rVV10": -1.71, "optB88-vdW": -1.75, "BEEF-vdW": -1.59}, {"member": "bare Rh(111)", "note": "At 4.60 molecules per nm².", "rev-vdW-DF2": -1.35, "r²SCAN+rVV10": -1.14, "optB88-vdW": -1.29, "BEEF-vdW": -1.1}, {"member": "bare Ru(0001)", "note": "At 4.54 molecules per nm².", "rev-vdW-DF2": -1.37, "r²SCAN+rVV10": -1.24, "optB88-vdW": -1.29, "BEEF-vdW": -1.13}, {"member": "bare RuAl(110)", "note": "At 3.19 molecules per nm². The molecules have pulled 1 Al a cell out of the face, so they may go on to etch it.", "rev-vdW-DF2": -1.55, "r²SCAN+rVV10": -1.59, "optB88-vdW": -1.52, "BEEF-vdW": -1.45}, {"member": "bare Ta(110)", "note": "At 4.35 molecules per nm².", "rev-vdW-DF2": -2.26, "r²SCAN+rVV10": -2.45, "optB88-vdW": -2.2, "BEEF-vdW": -2.16}, {"member": "bare TiN(100)", "note": "At 4.48 molecules per nm².", "rev-vdW-DF2": 0.46, "r²SCAN+rVV10": 0.69, "optB88-vdW": 0.49, "BEEF-vdW": 0.62}, {"member": "bare W(110)", "note": "At 4.72 molecules per nm².", "rev-vdW-DF2": -1.8, "r²SCAN+rVV10": -1.85, "optB88-vdW": -1.73, "BEEF-vdW": -1.68}]}]}